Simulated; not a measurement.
{"series": "Reactions of Sb(N(CH3)2)3 in the gas: abstraction at C–H", "what_changes": "the other molecule", "about": "These values are gathered from the members' own records, and the series may have further members that aren't given here. A pair of members is compared in the methods that have both. The methods disagree on it if two put it in opposite orders, each by more than any stated margin, and it's otherwise too close to tell if one is within that margin. Signs are counted likewise. A percentage is null where the mean size is within the margin. Agreement between methods doesn't show that they're right.", "quantities": [{"quantity": "the reaction's enthalpy at 298 K, in kJ/mol", "methods_and_checks": ["Single points in def2-TZVPD in PySCF, on ωB97X-D3(BJ) structures (or in a few cases ωB97X-V's) that the learned potential OrbMol-v2 proposed, with harmonic thermal terms. Each is one reaction of free molecules in the gas, which was listed by rule, and the pair may react faster in another way. Against measurements on small molecules, ωB97M-V missed three of our five marks. Its reaction enthalpies are off by 7 kJ/mol on average (8%) in 27 cases with no transition metal, which passed, and by 20 (24%) in 14 with one, which missed. Its 16 rates of abstraction are off threefold on average, which passed. Its 12 other rates are off twentyfold, and their changes between like cases by 106%, which missed. The worst are its only two of transition metals: Ti(NMe2)4 with NH3 is ten million times too slow, for no known reason, and Fe(CO)4 with H2, which changes spin, 20,000 times too fast. Its 20 activation energies are off by 7 kJ/mol (42%), which missed. In that order CCSD(T), which lacks that Ti case, is off by 6%, 16%, elevenfold, eightfold and 21%. Four more cases have no calculated rate. Nearly all the rates are of silanes and germanes, and none is of Mo, W, Ru, Rh or Ir, nor of an exchange between centres, a silylation, an addition to an oxo or a transfer of O."], "members": [{"member": "Sb(N(CH3)2)3 + CH3 → Sb(CH3NCH2)(N(CH3)2)2 + CH4", "ωB97M-V": -64.2, "PW6B95-D3(BJ)": -70.6, "PBE0-D3(BJ)": -64.0, "r²SCAN-D4": -61.5}, {"member": "Sb(N(CH3)2)3 + Cl → Sb(CH3NCH2)(N(CH3)2)2 + HCl", "ωB97M-V": -56.7, "PW6B95-D3(BJ)": -60.2, "PBE0-D3(BJ)": -60.5, "r²SCAN-D4": -69.7}, {"member": "Sb(N(CH3)2)3 + H → Sb(CH3NCH2)(N(CH3)2)2 + H2", "ωB97M-V": -56.6, "PW6B95-D3(BJ)": -62.4, "PBE0-D3(BJ)": -52.9, "r²SCAN-D4": -70.3}, {"member": "Sb(N(CH3)2)3 + NH2 → Sb(CH3NCH2)(N(CH3)2)2 + NH3", "ωB97M-V": -72.5, "PW6B95-D3(BJ)": -75.7, "PBE0-D3(BJ)": -72.5, "r²SCAN-D4": -71.7}, {"member": "Sb(N(CH3)2)3 + O → Sb(CH3NCH2)(N(CH3)2)2 + OH (O as a triplet)", "note": "Its own record has doubts.", "ωB97M-V": -55.2, "PW6B95-D3(BJ)": -57.4, "PBE0-D3(BJ)": -60.4, "r²SCAN-D4": -76.5}, {"member": "Sb(N(CH3)2)3 + OH → Sb(CH3NCH2)(N(CH3)2)2 + H2O", "ωB97M-V": -115.1, "PW6B95-D3(BJ)": -117.8, "PBE0-D3(BJ)": -115.7, "r²SCAN-D4": -119.9}], "agreement": {"margin": 4.0, "all methods": {"on_each_member's_sign": {"agree": 6, "disagree": 0}, "on_each_pair's_order": {"agree": 6, "disagree": 5, "too_close_to_tell": 4}}, "PW6B95-D3(BJ) against ωB97M-V": {"on_each_member's_sign": {"agree": 6, "disagree": 0}, "on_each_pair's_order": {"agree": 12, "disagree": 0, "too_close_to_tell": 3}, "mean_difference": -3.97, "mean_absolute_difference_as_percent_of_the_mean_size": 5.7, "mean_absolute_difference_in_changes_between_members_as_percent_of_their_mean_size": 8.6}, "PBE0-D3(BJ) against ωB97M-V": {"on_each_member's_sign": {"agree": 6, "disagree": 0}, "on_each_pair's_order": {"agree": 10, "disagree": 0, "too_close_to_tell": 5}, "mean_difference": -0.95, "mean_absolute_difference_as_percent_of_the_mean_size": 3.2, "mean_absolute_difference_in_changes_between_members_as_percent_of_their_mean_size": 16.1}, "r²SCAN-D4 against ωB97M-V": {"on_each_member's_sign": {"agree": 6, "disagree": 0}, "on_each_pair's_order": {"agree": 6, "disagree": 4, "too_close_to_tell": 5}, "mean_difference": -8.22, "mean_absolute_difference_as_percent_of_the_mean_size": 13.4, "mean_absolute_difference_in_changes_between_members_as_percent_of_their_mean_size": 48.4}}}, {"quantity": "the enthalpy of the fastest path's highest saddle over the free reactants at 298 K, in kJ/mol", "methods_and_checks": ["Single points in def2-TZVPD in PySCF, on ωB97X-D3(BJ) structures (or in a few cases ωB97X-V's) that the learned potential OrbMol-v2 proposed, with harmonic thermal terms. Each is one reaction of free molecules in the gas, which was listed by rule, and the pair may react faster in another way. Against measurements on small molecules, ωB97M-V missed three of our five marks. Its reaction enthalpies are off by 7 kJ/mol on average (8%) in 27 cases with no transition metal, which passed, and by 20 (24%) in 14 with one, which missed. Its 16 rates of abstraction are off threefold on average, which passed. Its 12 other rates are off twentyfold, and their changes between like cases by 106%, which missed. The worst are its only two of transition metals: Ti(NMe2)4 with NH3 is ten million times too slow, for no known reason, and Fe(CO)4 with H2, which changes spin, 20,000 times too fast. Its 20 activation energies are off by 7 kJ/mol (42%), which missed. In that order CCSD(T), which lacks that Ti case, is off by 6%, 16%, elevenfold, eightfold and 21%. Four more cases have no calculated rate. Nearly all the rates are of silanes and germanes, and none is of Mo, W, Ru, Rh or Ir, nor of an exchange between centres, a silylation, an addition to an oxo or a transfer of O."], "members": [{"member": "Sb(N(CH3)2)3 + CH3 → Sb(CH3NCH2)(N(CH3)2)2 + CH4", "ωB97M-V": 32.8, "PW6B95-D3(BJ)": 20.1, "PBE0-D3(BJ)": 15.9, "r²SCAN-D4": 14.9}, {"member": "Sb(N(CH3)2)3 + H → Sb(CH3NCH2)(N(CH3)2)2 + H2", "ωB97M-V": 8.6, "PW6B95-D3(BJ)": -2.5, "PBE0-D3(BJ)": -5.8, "r²SCAN-D4": -23.1}, {"member": "Sb(N(CH3)2)3 + NH2 → Sb(CH3NCH2)(N(CH3)2)2 + NH3", "ωB97M-V": 12.2, "PW6B95-D3(BJ)": -2.7, "PBE0-D3(BJ)": -6.4, "r²SCAN-D4": -15.2}, {"member": "Sb(N(CH3)2)3 + O → Sb(CH3NCH2)(N(CH3)2)2 + OH (O as a triplet)", "note": "Its own record has doubts.", "ωB97M-V": -115.4, "PW6B95-D3(BJ)": -136.3, "PBE0-D3(BJ)": -140.1, "r²SCAN-D4": -189.2}], "agreement": {"margin": 4.0, "all methods": {"on_each_member's_sign": {"agree": 2, "disagree": 2}, "on_each_pair's_order": {"agree": 5, "disagree": 0, "too_close_to_tell": 1}}, "PW6B95-D3(BJ) against ωB97M-V": {"on_each_member's_sign": {"agree": 2, "disagree": 0, "too_close_to_tell": 2}, "on_each_pair's_order": {"agree": 5, "disagree": 0, "too_close_to_tell": 1}, "mean_difference": -14.9, "mean_absolute_difference_as_percent_of_the_mean_size": 35.3, "mean_absolute_difference_in_changes_between_members_as_percent_of_their_mean_size": 7.1}, "PBE0-D3(BJ) against ωB97M-V": {"on_each_member's_sign": {"agree": 2, "disagree": 2}, "on_each_pair's_order": {"agree": 5, "disagree": 0, "too_close_to_tell": 1}, "mean_difference": -18.6, "mean_absolute_difference_as_percent_of_the_mean_size": 44.1, "mean_absolute_difference_in_changes_between_members_as_percent_of_their_mean_size": 7.3}, "r²SCAN-D4 against ωB97M-V": {"on_each_member's_sign": {"agree": 2, "disagree": 2}, "on_each_pair's_order": {"agree": 5, "disagree": 0, "too_close_to_tell": 1}, "mean_difference": -37.7, "mean_absolute_difference_as_percent_of_the_mean_size": 89.2, "mean_absolute_difference_in_changes_between_members_as_percent_of_their_mean_size": 38.4}}}]}